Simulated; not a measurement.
{"material": "Pnma CuSbS₂(001) on I4/mmm Sr₂ZnN₂(001)", "family": "junctions of semiconductors and insulators", "design": {"substrate": "Sr2ZnN2", "film": "CuSbS2", "fit": 1}, "method": "One abrupt interface between two stoichiometric slabs in vacuum, at 0 K, with the film strained to the substrate. Indices are on the axes of each space group's standard setting. Each crystal was relaxed beforehand in r²SCAN+rVV10 in VASP. The learned potential PET-MAD ranked its faces and endings, and with D3 chose the arrangement, and but for magnetic metals and some other magnets set the film's thinning and inner displacements and each slab's far face, which DFT holds as they are. r²SCAN+rVV10 in our DFT code (PAW, 480 eV, dipole correction) relaxed up to 6 Å on each side of the interface, and the same atoms of each slab alone, for up to three pairs of endings. The values are those of the pair with the highest work of separation less the cost of its two cuts, which is the potential's less what the bare slabs gain in DFT. Band edges are those of the unstrained bulk crystals in HSE06, plus any spin–orbit shift from r²SCAN in VASP, lined up by the atoms' potentials in each slab's middle, and followed to the interface along any field there.", "check_against_measurements": {"summary": "The valence offsets were compared with published measurements on 103 pairs, whatever face was measured, and the conduction offsets on 40, many of them derived from measured gaps. They were 0.91 and 0.93 eV off (root mean square). Half of the valence offsets were within 0.38 eV, but 19 missed by over 1 eV, and the worst by 3.9 eV. Sorted afterwards, those with a face that is said to be made neutral by a partly filled plane, or with a warning of a field, did no better than predicting no change, and those with a gap of over 6 eV were about 1.2 eV off. The work and the dipole are unchecked. About a fifth of the library was added after this comparison: most of its magnets, ordered alloys and semimetals, every crystal of over 24 atoms, and those with Pr, Nd or a noble gas.", "properties": {"valence offset": {"bar": "missed, with a mean error in a change of 0.92 eV, against a bar of 0.35 and 1.76 for predicting no change", "least_change_taken_as_resolved": "0.95 eV"}, "conduction offset": {"bar": "missed, with a mean error in a change of 0.70 eV, against a bar of 0.35 and 1.42 for predicting no change", "least_change_taken_as_resolved": "0.95 eV"}}}, "known_limit": "Our DFT code often warns that a k-mesh, which is shifted off Γ, lacks the crystal's symmetry. For 107 bulk crystals with that warning, the HSE06 gaps were within 0.1 eV of VASP's. Its effect on the slabs is untested.", "warnings": ["Nothing tests how far the two crystals would react in time, or whether this interface could be grown. Other faces, endings or oxygen contents can give very different values."], "caution": "Some of these results are doubtful; see the notes after them.", "substrate": {"formula": "Sr2ZnN2", "space_group": "I4/mmm", "lattice_lengths_A": [3.841, 3.841, 12.784], "face": "(001)", "cells_in_the_ending": 1, "outer_planes_before_relaxing": "SrN, Zn at 2.0 Å", "on_the_relaxed_bare_face": "each element's outermost atom lies at a depth of 0.0 Å for Sr, 0.2 Å for N and 2.1 Å for Zn", "hse06_gap_eV": 1.62, "r2scan_rvv10_gap_without_spin_orbit_coupling_eV": 1.08, "spin_orbit_coupling_included": true, "bare_ionisation_energy_eV": 2.22, "bare_electron_affinity_eV": 0.6}, "film": {"formula": "CuSbS2", "space_group": "Pnma", "lattice_lengths_A": [6.042, 3.769, 14.415], "face": "(001)", "cells_in_the_ending": 1, "outer_planes_before_relaxing": "CuS, S at 1.2 Å, Sb at 1.7 Å", "on_the_relaxed_bare_face": "each element's outermost atom lies at a depth of 0.0 Å for S, 0.6 Å for Cu and 1.6 Å for Sb", "note": "The lattice lengths are the unstrained crystal's, and the bare levels the strained film's.", "hse06_gap_eV": 1.64, "r2scan_rvv10_gap_without_spin_orbit_coupling_eV": 1.0, "spin_orbit_coupling_included": true, "bare_ionisation_energy_eV": 5.73, "bare_electron_affinity_eV": 4.09}, "fit": "2 cells of CuSbS₂(001) on 3 of Sr₂ZnN₂(001), with [010] along [010], in 44.3 Å² and 124 atoms; the film is strained by +1.9% and −4.6% in the plane and +0.4% along its normal", "values": {"valence_offset_eV": -0.57, "conduction_offset_eV": -0.55, "work_of_separation_J_per_m2": 1.13, "shortest_distance_across_A": 1.87, "interface_dipole_eV": 2.94, "alignment": "staggered (type II), with the lower conduction edge in CuSbS₂ and the higher valence edge in Sr₂ZnN₂"}, "standard_errors": {}, "definitions": {"valence_offset_eV": "The film's valence edge less the substrate's.", "conduction_offset_eV": "The film's conduction edge less the substrate's.", "work_of_separation_J_per_m2": "The energy to part the interface into two relaxed slabs, with the film still strained.", "shortest_distance_across_A": "The shortest distance between an atom of the substrate and one of the film.", "interface_dipole_eV": "How far joining raises the film's levels against the substrate's, from where a common vacuum level puts them."}, "search": ["the learned potential PET-MAD, with D3's dispersion, relaxed 32 placings of 2 pairs of endings, and has a work of separation of 1.10 J/m² for this one", "Sr₂ZnN₂ ends, before relaxing and in one cell of its face, in SrN, Zn at 2.0 Å", "CuSbS₂ ends, before relaxing and in one cell of its face, in CuS, S at 1.2 Å, Sb at 1.7 Å"], "other_endings": ["in the same DFT with CuSbS₂ ending in Sb, S at 0.5 Å, CuS at 1.6 Å, which ranks 0.32 J/m² behind: valence offset −0.39 eV, conduction offset −0.38 eV, dipole +2.38 eV and work of separation 0.81 J/m², with a bare ionisation energy of 4.99 eV for CuSbS₂ and Sb–N nearest across (its joined cell's furthest atom, of Sr, moved 0.91 Å; less sure, for states deep in a bare slab's gap)"], "bonding": "shortest distance across 1.87 Å (Cu–N, the film's atom first); contacts within 1.17 times their covalent radii and 0.7 Å of both atoms' shortest: Cu–N 4.5 per nm² at 1.87–1.88 Å, S–Sr 6.8 per nm² at 2.86–3.04 Å", "structure": {"cell_A": [[3.841, 0.0, 0.0], [0.0, 11.524, 0.0], [0.0, 0.0, 67.2]], "symbols": "Sr N Zn N Sr Sr N Zn N Sr Sr N Zn N Sr Sr N Zn N Sr Sr N Zn N Sr Sr N Zn N Sr Sr N Zn N Sr Sr N Zn N Sr Sr N Zn N Sr Sr N Zn N Sr Sr N Zn N Sr Sr N Zn N Sr S Cu S Sb Sb S Cu S S Cu S Sb Sb S Cu S S Cu S Sb Sb S Cu S S Cu S Sb Sb S Cu S S Cu S Sb Sb S Cu S S Cu S Sb Sb S Cu S S Cu S Sb Sb S Cu S S Cu S Sb Sb S Cu S", "substrate_atoms": 60, "positions_from_the_learned_potential_A": [[0.01, 3.84, 7.33], [1.92, 1.92, 7.62], [1.92, 1.92, 9.44], [1.92, 1.92, 11.27], [3.84, 3.84, 11.45], [1.92, 1.92, 13.8], [3.84, 3.84, 13.99], [3.84, 3.84, 15.82], [3.84, 3.84, 17.64], [1.92, 1.92, 17.84], [3.84, 3.84, 20.19], [1.92, 1.92, 20.38], [1.92, 1.92, 22.21], [1.92, 1.92, 24.04], [3.84, 3.84, 24.23], [1.92, 1.91, 26.63], [3.84, 3.85, 26.84], [0.0, 11.37, 28.68], [0.0, 11.26, 30.49], [1.92, 1.77, 30.83], [0.01, 7.68, 7.33], [1.92, 5.76, 7.62], [1.92, 5.76, 9.44], [1.92, 5.76, 11.27], [3.84, 7.68, 11.45], [1.92, 5.76, 13.8], [3.84, 7.68, 13.99], [3.84, 7.68, 15.82], [3.84, 7.68, 17.64], [1.92, 5.76, 17.84], [3.84, 7.68, 20.19], [1.92, 5.76, 20.38], [1.92, 5.76, 22.21], [1.92, 5.76, 24.04], [3.84, 7.68, 24.23], [1.92, 5.75, 26.57], [0.0, 7.71, 26.6], [3.84, 3.85, 28.66], [3.84, 3.72, 30.48], [1.91, 5.76, 30.79], [0.01, 0.0, 7.33], [1.92, 9.6, 7.62], [1.92, 9.6, 9.44], [1.92, 9.6, 11.27], [3.84, 11.52, 11.45], [1.92, 9.6, 13.8], [3.84, 11.52, 13.99], [3.84, 11.52, 15.82], [3.84, 11.52, 17.64], [1.92, 9.6, 17.84], [3.84, 11.52, 20.19], [1.92, 9.6, 20.38], [1.92, 9.6, 22.21], [1.92, 9.6, 24.04], [3.84, 11.52, 24.23], [1.92, 9.6, 26.57], [3.84, 0.01, 26.85], [3.83, 7.6, 28.39], [3.81, 7.45, 30.15], [1.91, 9.28, 30.79], [0.03, 10.52, 59.87], [0.03, 8.42, 59.22], [1.95, 7.53, 58.68], [1.95, 10.92, 58.21], [0.02, 8.46, 56.19], [0.03, 0.32, 55.74], [1.95, 11.24, 54.67], [1.95, 8.98, 54.58], [1.94, 0.34, 52.47], [1.95, 8.36, 52.38], [0.03, 9.0, 51.3], [0.02, 11.39, 50.83], [1.94, 8.08, 48.99], [1.95, 10.47, 48.52], [0.02, 11.11, 47.44], [0.03, 7.6, 47.35], [0.03, 10.49, 45.24], [0.02, 8.23, 45.15], [1.94, 7.59, 44.07], [1.95, 10.96, 43.6], [0.03, 8.51, 41.76], [0.03, 0.36, 41.28], [1.95, 11.24, 40.19], [1.95, 8.98, 40.11], [1.94, 0.34, 38.0], [1.95, 8.36, 37.91], [0.03, 8.99, 36.88], [0.02, 11.33, 36.36], [1.95, 8.11, 34.46], [1.93, 10.45, 33.71], [3.84, 11.11, 32.44], [0.04, 7.56, 32.89], [0.03, 4.76, 59.87], [0.03, 2.66, 59.22], [1.95, 1.77, 58.68], [1.95, 5.16, 58.21], [0.02, 2.7, 56.19], [0.03, 6.08, 55.74], [1.95, 5.48, 54.67], [1.95, 3.22, 54.58], [1.94, 6.1, 52.47], [1.95, 2.6, 52.38], [0.03, 3.24, 51.3], [0.02, 5.63, 50.83], [1.94, 2.32, 48.99], [1.95, 4.71, 48.52], [0.02, 5.35, 47.44], [0.03, 1.84, 47.35], [0.03, 4.72, 45.24], [0.02, 2.47, 45.15], [1.94, 1.83, 44.07], [1.95, 5.2, 43.6], [0.03, 2.75, 41.76], [0.03, 6.12, 41.28], [1.95, 5.48, 40.19], [1.95, 3.22, 40.11], [1.94, 6.1, 38.0], [1.95, 2.6, 37.91], [0.03, 3.3, 36.9], [0.02, 5.68, 36.33], [1.95, 2.37, 34.85], [1.93, 4.59, 33.8], [3.83, 3.95, 32.4], [0.02, 1.73, 33.23]], "relaxed_positions_A": [[0.01, 3.84, 7.33], [1.92, 1.92, 7.62], [1.92, 1.92, 9.44], [1.92, 1.92, 11.27], [3.84, 3.84, 11.45], [1.92, 1.92, 13.8], [3.84, 3.84, 13.99], [3.84, 3.84, 15.82], [3.84, 3.84, 17.64], [1.92, 1.92, 17.84], [3.84, 3.84, 20.19], [1.92, 1.92, 20.38], [1.92, 1.92, 22.21], [1.92, 1.92, 24.04], [3.84, 3.84, 24.23], [1.87, 1.92, 26.59], [3.8, 3.83, 26.81], [-0.16, 11.43, 28.65], [-0.29, 11.43, 30.47], [1.64, 1.87, 30.6], [0.01, 7.68, 7.33], [1.92, 5.76, 7.62], [1.92, 5.76, 9.44], [1.92, 5.76, 11.27], [3.84, 7.68, 11.45], [1.92, 5.76, 13.8], [3.84, 7.68, 13.99], [3.84, 7.68, 15.82], [3.84, 7.68, 17.64], [1.92, 5.76, 17.84], [3.84, 7.68, 20.19], [1.92, 5.76, 20.38], [1.92, 5.76, 22.21], [1.92, 5.76, 24.04], [3.84, 7.68, 24.23], [1.87, 5.77, 26.57], [-0.02, 7.68, 26.66], [3.68, 3.89, 28.62], [3.56, 3.8, 30.43], [1.62, 5.87, 30.8], [0.01, 0.0, 7.33], [1.92, 9.6, 7.62], [1.92, 9.6, 9.44], [1.92, 9.6, 11.27], [3.84, 11.52, 11.45], [1.92, 9.6, 13.8], [3.84, 11.52, 13.99], [3.84, 11.52, 15.82], [3.84, 11.52, 17.64], [1.92, 9.6, 17.84], [3.84, 11.52, 20.19], [1.92, 9.6, 20.38], [1.92, 9.6, 22.21], [1.92, 9.6, 24.04], [3.84, 11.52, 24.23], [1.87, 9.57, 26.57], [3.79, 0.0, 26.84], [3.67, 7.65, 28.47], [3.46, 7.61, 30.24], [1.63, 9.39, 30.76], [0.74, 10.48, 59.99], [0.74, 8.38, 59.35], [2.65, 7.49, 58.81], [2.66, 10.88, 58.34], [0.73, 8.42, 56.32], [0.73, 0.28, 55.87], [2.66, 11.2, 54.8], [2.65, 8.94, 54.71], [2.65, 0.3, 52.6], [2.66, 8.32, 52.51], [0.74, 8.96, 51.43], [0.73, 11.35, 50.95], [2.65, 8.04, 49.12], [2.65, 10.43, 48.65], [0.73, 11.07, 47.57], [0.73, 7.56, 47.48], [0.74, 10.44, 45.37], [0.73, 8.19, 45.28], [2.65, 7.55, 44.2], [2.66, 10.92, 43.72], [0.73, 8.47, 41.88], [0.73, 0.31, 41.4], [2.66, 11.2, 40.32], [2.65, 8.94, 40.24], [2.65, 0.3, 38.12], [2.66, 8.32, 38.03], [0.76, 8.97, 36.99], [0.65, 11.33, 36.42], [2.67, 8.14, 34.7], [2.7, 10.54, 34.25], [3.49, 11.37, 32.34], [0.8, 7.7, 33.08], [0.74, 4.72, 59.99], [0.74, 2.61, 59.35], [2.65, 1.73, 58.81], [2.66, 5.11, 58.34], [0.73, 2.66, 56.32], [0.73, 6.04, 55.87], [2.66, 5.43, 54.8], [2.65, 3.18, 54.71], [2.65, 6.06, 52.6], [2.66, 2.55, 52.51], [0.74, 3.2, 51.43], [0.73, 5.59, 50.95], [2.65, 2.28, 49.12], [2.65, 4.67, 48.65], [0.73, 5.31, 47.57], [0.73, 1.8, 47.48], [0.74, 4.68, 45.37], [0.73, 2.43, 45.28], [2.65, 1.79, 44.2], [2.66, 5.16, 43.72], [0.73, 2.7, 41.88], [0.73, 6.08, 41.4], [2.66, 5.43, 40.32], [2.65, 3.18, 40.24], [2.65, 6.06, 38.12], [2.66, 2.55, 38.03], [0.73, 3.27, 37.03], [0.66, 5.65, 36.42], [2.31, 2.42, 34.95], [2.66, 4.71, 34.18], [3.48, 3.84, 32.29], [0.54, 1.84, 33.24]], "largest_force_eV_per_A": 0.024}, "notes_on_the_results": {"warnings": ["Alone, the slab of Sr₂ZnN₂ has states deep in its gap, as a face that isn't fully reconstructed does. Its bare levels, the dipole and the work may therefore be far from a real surface's, and so may the line-up where the crystals hardly bond.", "The joined cell has rearranged, moving an atom of Cu in CuSbS₂ by 2.0 Å, and another search could end elsewhere."]}, "run_times": ["structure search with the learned potential PET-MAD and D3 (124 atoms): 216 s on 16 vCPUs (AMD EPYC).", "r²SCAN+rVV10 potentials and edges of a bulk crystal in our DFT code, 2 runs (5 to 16 atoms): 4 to 7 s each on 16 vCPUs (AMD EPYC).", "HSE06 band edges of a bulk crystal in our DFT code, 2 runs (5 to 16 atoms): 6 to 11 s each on 16 vCPUs (AMD EPYC).", "r²SCAN+rVV10 relaxation of a slab in our DFT code, 5 runs (60 to 124 atoms): 33 to 2,383 s each on 16 vCPUs (AMD EPYC, Intel Xeon).", "r²SCAN+rVV10 single point of a slab in our DFT code, 5 runs (60 to 124 atoms): 43 to 452 s each on 16 vCPUs (Intel Xeon)."]}